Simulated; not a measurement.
{"subject": "The ideal tensile strength of the Σ5 (310)[001] symmetric tilt boundary of Cu (fcc), with Mn in place of Cu", "series": ["Tensile strength of the Σ5 (310)[001] symmetric tilt boundary of Cu (fcc) with guests, at 4.9 atoms per nm²", "Tensile strength of grain boundaries of Cu (fcc) with Mn"], "method": "Plane-wave PAW DFT in VASP 6.6.1 (our patched build, which its runs name), at 0 K, without vibrations or spin–orbit coupling. A periodic bicrystal is stretched along its boundaries' normal, with its width held at the bulk's and no shear strain, and its atoms are relaxed at each step. The strength is the highest normal stress on that path. r²SCAN, PBEsol and RPBE each have a path of their own, on their own lattice and with their own random shaking. The cell is too small for a crack or a dislocation to start locally, so this is an ideal strength, far above a real one. The cell has 40 sites, is 3.6 Å across at its narrowest, and has two equivalent boundaries about 12 Å apart. Their starting form was proposed by a search on potentials, relaxed by DFT in our DFT code, and scaled to VASP's lattice. Strains count from that clean cell's height. Each boundary has one Mn atom for every 0.20 nm², started at the site that was lowest for it in a wider cell, though another may be lower at this coverage. Whether so much would gather there isn't tested. A large guest's path starts compressed, and that of a small one on a site may start stretched. The clean boundary is pulled in the same cell, which may be wider than its smallest repeat, and so weaker. The steps are of 3% strain, until the stress has fallen by a fifth, or for three steps after its highest. A bicrystal goes on past such a fall while it has slid more than it has opened, and for up to six steps after its highest while its stress is rising again. Two more, of 1.5% and 0.75%, then start from the highest point so far, and from any earlier peak that it fell a fifth from. Each step's start is shaken by 0.02 Å, and relaxed without symmetry, by an optimiser of ours, to 0.008 eV/Å, or until its stress is 30% under the highest. So a stress that is marked as not fully relaxed shows only where we stopped, and might have fallen to nothing. No test for saddles follows, and the highest point usually lies slightly past an instability. The datasets are Cu and Mn_pv, the cutoff is 450 eV, and the Gaussian smearing is 0.15 eV. The bicrystal's mesh is 8×5×1. Stresses are corrected for the basis's own (Pulay) stress, which was found from the bulk's energies, and is +0.9 GPa in r²SCAN. The k-points that are listed for the lattice's runs are counted before the crystal's symmetry reduced them. At each step the guests start with large parallel moments, from a rough run with a Hubbard U, which the path itself doesn't have.", "known_errors": "In our tests, other shaking and a finer k-mesh changed 15 strengths of six boundaries by a median 2%, but one by over 10% (Cu with Bi), and moved Cu's stresses before the peak by up to 9% of its strength, and Al's by about 5%. Merely rerunning an Ir boundary that rearranges changed its strength by up to 12%. Doubling the cell's narrow side lowered the strength of Mo's Σ5 (310) by 11%, and made the Σ3 (111) of Mo and W give way sooner too, but didn't change that of NiAl's Σ5 (310). A second code, our DFT code, with the unstretched cell's height and shear relaxed, gave seven r²SCAN strengths from 5% lower to 0.5% higher. ", "lab_check": "This sort passed its lab check, of the sign of a guest's effect in metals, but with no margin. By the median of two or three boundaries, r²SCAN had the right sign for 36 of 37 pairs of guest and metal that mechanical tests find embrittled, and for 4 of 6 that they find strengthened. Three of those six changes are within 2% of zero, and it wrongly has Th weaken Ir by about 30%. Two more pairs had too few values. Most of the measurements are loose, and the strengths' sizes are unchecked.", "the_clean_boundary": {"strain_percent_and_stress_GPa": {"r²SCAN": [[0.0, 1.0], [3.0, 5.9], [6.0, 10.0], [9.0, 12.5], [12.0, 15.1], [15.0, 17.3], [15.75, 17.5], [16.5, 10.7, "not fully relaxed"], [18.0, 11.9, "not fully relaxed"], [21.0, 11.5, "not fully relaxed"], [24.0, 10.8, "not fully relaxed"]], "PBEsol": [[0.0, 0.9], [3.0, 6.2], [6.0, 10.4], [9.0, 13.7], [12.0, 16.0], [15.0, 18.0], [16.5, 18.6], [17.25, 11.4, "not fully relaxed"], [18.0, 12.5, "not fully relaxed"]], "RPBE": [[0.0, 0.6], [3.0, 4.5], [6.0, 7.5], [9.0, 9.6], [12.0, 11.4], [15.0, 12.7], [15.75, 12.6], [16.5, 8.4, "not fully relaxed"], [18.0, 8.3, "not fully relaxed"]]}, "strength_GPa": {"r²SCAN": 17.5, "PBEsol": 18.6, "RPBE": 12.7}, "r²SCAN_at_the_highest_stress": {"mean_sideways_stress_GPa": 12.2, "shear_stress_on_the_plane_GPa": 0.0}, "r²SCAN_structures": {"most_stretched_bond": {"atoms": "Cu–Cu", "length_A": {"at_0_percent": 2.89, "at_the_highest_stress": 4.15}, "its_nearer_atom_from_a_boundary_A": 0.0}, "roomiest_hole": {"at_0_percent": {"radius_to_the_nearest_nucleus_A": 2.0, "that_atom's_first_distance_from_a_boundary_A": 2}, "at_the_highest_stress": {"radius_to_the_nearest_nucleus_A": 2.2, "that_atom's_first_distance_from_a_boundary_A": 1}, "at_24_percent_not_fully_relaxed": {"radius_to_the_nearest_nucleus_A": 3.0, "that_atom's_first_distance_from_a_boundary_A": 2}}, "largest_sideways_slip_between_neighbours_A": {"at_the_highest_stress": 0.2, "at_24_percent_not_fully_relaxed": 2.2}}}, "the_boundary_with_Mn": {"strain_percent_and_stress_GPa": {"r²SCAN": [[0.0, -0.8], [3.0, 4.4], [6.0, 8.6], [9.0, 12.2], [12.0, 15.4], [15.0, 17.7], [18.0, 19.0], [18.75, 13.1, "not fully relaxed"], [19.5, 12.8, "not fully relaxed"], [21.0, 12.7, "not fully relaxed"]], "PBEsol": [[0.0, -0.2], [3.0, 5.2], [6.0, 9.5], [9.0, 13.2], [12.0, 16.4], [15.0, 18.8], [18.0, 19.9], [19.5, 20.2], [20.25, 20.3], [21.0, 14.0, "not fully relaxed"]], "RPBE": [[0.0, -0.3], [3.0, 3.7], [6.0, 6.9], [9.0, 9.7], [12.0, 12.1], [15.0, 13.8], [18.0, 14.9], [18.75, 15.1], [19.5, 9.7, "not fully relaxed"], [21.0, 10.2, "not fully relaxed"]]}, "strength_GPa": {"r²SCAN": 19.0, "PBEsol": 20.3, "RPBE": 15.1}, "r²SCAN_at_the_highest_stress": {"mean_sideways_stress_GPa": 12.2, "shear_stress_on_the_plane_GPa": 0.0, "largest_moment_in_a_PAW_sphere_muB": 4.3}, "r²SCAN_structures": {"most_stretched_bond": {"atoms": "Cu–Cu", "length_A": {"at_0_percent": 2.35, "at_the_highest_stress": 2.94}, "its_nearer_atom_from_a_boundary_A": 1.2}, "roomiest_hole": {"at_0_percent": {"radius_to_the_nearest_nucleus_A": 2.0, "that_atom's_first_distance_from_a_boundary_A": 1}, "at_the_highest_stress": {"radius_to_the_nearest_nucleus_A": 2.2, "that_atom's_first_distance_from_a_boundary_A": 0}, "at_21_percent_not_fully_relaxed": {"radius_to_the_nearest_nucleus_A": 2.9, "that_atom's_first_distance_from_a_boundary_A": 1}}, "largest_sideways_slip_between_neighbours_A": {"at_the_highest_stress": 0.1, "at_21_percent_not_fully_relaxed": 1.2}}}, "result": {"strength_GPa": {"r²SCAN": 19.0, "PBEsol": 20.3, "RPBE": 15.1}, "change_from_the_clean_boundary_percent": {"r²SCAN": 8.7, "PBEsol": 9.4, "RPBE": 18.7}, "agreement": "The methods span 25% of the highest strength. In RPBE it's stronger than the clean boundary. In r²SCAN and PBEsol it's within 10% of the clean boundary, which is too close to tell."}, "structure": {"about": "The bicrystal at its highest stress, relaxed in r²SCAN, in Cartesian Å. Its boundaries began near 0.5 and 0.0 of its height.", "cell": [[3.583, 0.0, 0.0], [0.0, 5.665, 0.0], [0.0, 0.0, 27.511]], "atoms": ["Cu 0.90 1.03 0.00", "Cu 0.89 3.08 1.47", "Cu 2.68 1.34 2.02", "Cu 0.89 5.33 2.63", "Cu 2.68 3.64 3.35", "Cu 0.88 1.93 3.96", "Cu 2.67 0.25 4.61", "Cu 0.88 4.23 5.26", "Cu 2.67 2.53 5.91", "Cu 0.88 0.84 6.55", "Cu 2.67 4.82 7.21", "Cu 0.88 3.12 7.85", "Cu 2.67 1.43 8.50", "Cu 0.88 5.40 9.15", "Cu 2.68 3.72 9.80", "Cu 0.89 2.02 10.40", "Cu 2.68 0.32 11.12", "Cu 0.89 4.32 11.73", "Cu 2.68 2.57 12.29", "Cu 2.69 4.64 13.75", "Cu 2.70 2.60 15.23", "Cu 0.91 4.34 15.78", "Cu 2.71 0.34 16.38", "Cu 0.92 2.03 17.11", "Cu 2.71 3.74 17.72", "Cu 0.92 5.42 18.36", "Cu 2.71 1.44 19.01", "Cu 0.92 3.13 19.67", "Cu 2.71 4.83 20.30", "Cu 0.92 0.85 20.96", "Cu 2.71 2.54 21.60", "Cu 0.92 4.23 22.25", "Cu 2.71 0.26 22.90", "Cu 0.92 1.94 23.55", "Cu 2.71 3.64 24.16", "Cu 0.92 5.34 24.88", "Cu 2.71 1.34 25.49", "Cu 0.91 3.08 26.04", "Mn 0.90 0.99 13.81", "Mn 2.69 4.68 0.00"]}, "run_times": ["r²SCAN stresses of the perfect crystal, for its lattice, in VASP (1 atoms): 138 s on 16 vCPUs (AMD EPYC).", "PBEsol stresses of the perfect crystal, for its lattice, in VASP (1 atoms): 50 s on 16 vCPUs (AMD EPYC).", "RPBE stresses of the perfect crystal, for its lattice, in VASP (1 atoms): 86 s on 16 vCPUs (AMD EPYC).", "r²SCAN relaxation in VASP, 21 runs (40 atoms): 963 to 11,313 s each on 32 vCPUs (AMD EPYC, Intel Xeon).", "PBEsol relaxation in VASP, 19 runs (40 atoms): 345 to 6,182 s each on 32 vCPUs (AMD EPYC, Intel Xeon).", "RPBE relaxation in VASP, 19 runs (40 atoms): 759 to 8,589 s each on 32 vCPUs (AMD EPYC, Intel Xeon)."]}